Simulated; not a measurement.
{"series": "Wet etching by water, helped by NH₃, with 3 further water molecules: Si–OSi(OH)₃, with OH or CH₃ on the centre", "what_changes": "the number of CH₃ groups on the centre", "about": "These values are gathered from the members' own records, and the series may have further members that aren't given here. A pair of members is compared in the methods that have both. The methods disagree on it if two put it in opposite orders, each by more than any stated margin, and it's otherwise too close to tell if one is within that margin. Signs are counted likewise. A percentage is null where the mean size is within the margin. Agreement between methods doesn't show that they're right.", "quantities": [{"quantity": "the free-energy barrier at 25 °C, in kJ/mol, as the largest rise from the separate reactants, their complex or an intermediate", "methods_and_checks": ["Each cluster is a free molecule, whose name gives the bond that breaks after a dash, or as atoms 1 and 2 of its SMILES, and one step's rate isn't a film's etch rate. The functionals' values are def2-TZVPD single points by PySCF 2.15.1, in SMD water unless another continuum is named, on B3LYP-D4's structures, which a learned potential proposed, and with B3LYP-D4's vibrations. Any CCSD(T) is Psi4 1.11's DLPNO, with MP2's correction to the basis limit and ωB97M-V's solvation. The separate reactants are the cluster alone, and the etchant with its waters, each at 1 mol/L but for water, which is pure. Every method's barrier is along the path whose top is the lowest found by ωB97M-V, though it may start from a minimum beside that path, and every method's highest free energy is on that same path, which needn't be the lowest by the other methods. These calculations missed their check against measurements. ωB97M-V's barriers are 13 kJ/mol (17%) off on average for molecules in water, and order 49 of 53 clearly different pairs rightly, but its differences are about as far off as the measured ones are large. Against films' etch rates it's 27 kJ/mol (30%) off for Si, Ge and their compounds, and 44 (54%) too low for metals' oxides. It orders only 24 of 35 clear pairs of films rightly, and wrongly makes nitride faster than silica in dilute HF, and Ge slower than Si in H₂O₂.", "Water's own path also runs in such a bath, so a barrier above water's doesn't mean that this etchant slows the step."], "members": [{"member": "Si(OH)₃–OSi(OH)₃", "note": "Associative.", "ωB97M-V": 53.9, "PBE0-D3(BJ)": 61.0, "r²SCAN-D4": 60.7, "LC-ωPBE-D3(BJ)": 56.8, "ωB97M-V in C-PCM": 55.7}, {"member": "Si(CH₃)(OH)₂–OSi(OH)₃", "note": "Associative.", "ωB97M-V": 71.8, "PBE0-D3(BJ)": 70.5, "r²SCAN-D4": 71.5, "LC-ωPBE-D3(BJ)": 73.0, "ωB97M-V in C-PCM": 79.2}, {"member": "Si(CH₃)₂(OH)–OSi(OH)₃", "note": "Associative.", "ωB97M-V": 87.6, "PBE0-D3(BJ)": 87.9, "r²SCAN-D4": 86.9, "LC-ωPBE-D3(BJ)": 90.8, "ωB97M-V in C-PCM": 92.7}, {"member": "Si(CH₃)₃–OSi(OH)₃", "note": "Direct.", "ωB97M-V": 89.9, "PBE0-D3(BJ)": 92.2, "r²SCAN-D4": 82.2, "LC-ωPBE-D3(BJ)": 90.5, "ωB97M-V in C-PCM": 100.9}], "agreement": {"margin": 4.0, "all methods": {"on_each_member's_sign": {"agree": 4, "disagree": 0}, "on_each_pair's_order": {"agree": 5, "disagree": 1}}, "PBE0-D3(BJ) against ωB97M-V": {"on_each_member's_sign": {"agree": 4, "disagree": 0}, "on_each_pair's_order": {"agree": 5, "disagree": 0, "too_close_to_tell": 1}, "mean_difference": 2.1, "mean_absolute_difference_as_percent_of_the_mean_size": 3.6, "mean_absolute_difference_in_changes_between_members_as_percent_of_their_mean_size": 22.0}, "r²SCAN-D4 against ωB97M-V": {"on_each_member's_sign": {"agree": 4, "disagree": 0}, "on_each_pair's_order": {"agree": 5, "disagree": 0, "too_close_to_tell": 1}, "mean_difference": -0.475, "mean_absolute_difference_as_percent_of_the_mean_size": 5.1, "mean_absolute_difference_in_changes_between_members_as_percent_of_their_mean_size": 35.5}, "LC-ωPBE-D3(BJ) against ωB97M-V": {"on_each_member's_sign": {"agree": 4, "disagree": 0}, "on_each_pair's_order": {"agree": 5, "disagree": 0, "too_close_to_tell": 1}, "mean_difference": 1.97, "mean_absolute_difference_as_percent_of_the_mean_size": 2.6, "mean_absolute_difference_in_changes_between_members_as_percent_of_their_mean_size": 7.7}, "ωB97M-V in C-PCM against ωB97M-V": {"on_each_member's_sign": {"agree": 4, "disagree": 0}, "on_each_pair's_order": {"agree": 5, "disagree": 0, "too_close_to_tell": 1}, "mean_difference": 6.33, "mean_absolute_difference_as_percent_of_the_mean_size": 8.3, "mean_absolute_difference_in_changes_between_members_as_percent_of_their_mean_size": 24.2}}}, {"quantity": "the path's highest free energy above the separate reactants at 25 °C, in kJ/mol", "methods_and_checks": ["Each cluster is a free molecule, whose name gives the bond that breaks after a dash, or as atoms 1 and 2 of its SMILES, and one step's rate isn't a film's etch rate. The functionals' values are def2-TZVPD single points by PySCF 2.15.1, in SMD water unless another continuum is named, on B3LYP-D4's structures, which a learned potential proposed, and with B3LYP-D4's vibrations. Any CCSD(T) is Psi4 1.11's DLPNO, with MP2's correction to the basis limit and ωB97M-V's solvation. The separate reactants are the cluster alone, and the etchant with its waters, each at 1 mol/L but for water, which is pure. Every method's barrier is along the path whose top is the lowest found by ωB97M-V, though it may start from a minimum beside that path, and every method's highest free energy is on that same path, which needn't be the lowest by the other methods. These calculations missed their check against measurements. ωB97M-V's barriers are 13 kJ/mol (17%) off on average for molecules in water, and order 49 of 53 clearly different pairs rightly, but its differences are about as far off as the measured ones are large. Against films' etch rates it's 27 kJ/mol (30%) off for Si, Ge and their compounds, and 44 (54%) too low for metals' oxides. It orders only 24 of 35 clear pairs of films rightly, and wrongly makes nitride faster than silica in dilute HF, and Ge slower than Si in H₂O₂.", "Water's own path also runs in such a bath, so a barrier above water's doesn't mean that this etchant slows the step."], "members": [{"member": "Si(OH)₃–OSi(OH)₃", "ωB97M-V": 53.9, "PBE0-D3(BJ)": 50.7, "r²SCAN-D4": 44.5, "LC-ωPBE-D3(BJ)": 55.6, "ωB97M-V in C-PCM": 55.7}, {"member": "Si(CH₃)(OH)₂–OSi(OH)₃", "ωB97M-V": 71.8, "PBE0-D3(BJ)": 69.9, "r²SCAN-D4": 64.4, "LC-ωPBE-D3(BJ)": 73.0, "ωB97M-V in C-PCM": 79.2}, {"member": "Si(CH₃)₂(OH)–OSi(OH)₃", "ωB97M-V": 87.6, "PBE0-D3(BJ)": 87.6, "r²SCAN-D4": 81.1, "LC-ωPBE-D3(BJ)": 90.8, "ωB97M-V in C-PCM": 92.7}, {"member": "Si(CH₃)₃–OSi(OH)₃", "ωB97M-V": 89.9, "PBE0-D3(BJ)": 92.2, "r²SCAN-D4": 82.2, "LC-ωPBE-D3(BJ)": 90.5, "ωB97M-V in C-PCM": 100.9}], "agreement": {"margin": 4.0, "all methods": {"on_each_member's_sign": {"agree": 4, "disagree": 0}, "on_each_pair's_order": {"agree": 5, "disagree": 0, "too_close_to_tell": 1}}, "PBE0-D3(BJ) against ωB97M-V": {"on_each_member's_sign": {"agree": 4, "disagree": 0}, "on_each_pair's_order": {"agree": 5, "disagree": 0, "too_close_to_tell": 1}, "mean_difference": -0.7, "mean_absolute_difference_as_percent_of_the_mean_size": 2.4, "mean_absolute_difference_in_changes_between_members_as_percent_of_their_mean_size": 14.9}, "r²SCAN-D4 against ωB97M-V": {"on_each_member's_sign": {"agree": 4, "disagree": 0}, "on_each_pair's_order": {"agree": 5, "disagree": 0, "too_close_to_tell": 1}, "mean_difference": -7.75, "mean_absolute_difference_as_percent_of_the_mean_size": 10.2, "mean_absolute_difference_in_changes_between_members_as_percent_of_their_mean_size": 7.3}, "LC-ωPBE-D3(BJ) against ωB97M-V": {"on_each_member's_sign": {"agree": 4, "disagree": 0}, "on_each_pair's_order": {"agree": 5, "disagree": 0, "too_close_to_tell": 1}, "mean_difference": 1.68, "mean_absolute_difference_as_percent_of_the_mean_size": 2.2, "mean_absolute_difference_in_changes_between_members_as_percent_of_their_mean_size": 6.7}, "ωB97M-V in C-PCM against ωB97M-V": {"on_each_member's_sign": {"agree": 4, "disagree": 0}, "on_each_pair's_order": {"agree": 5, "disagree": 0, "too_close_to_tell": 1}, "mean_difference": 6.33, "mean_absolute_difference_as_percent_of_the_mean_size": 8.3, "mean_absolute_difference_in_changes_between_members_as_percent_of_their_mean_size": 24.2}}}]}